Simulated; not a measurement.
{"film": "amorphous Ga–Zn oxide (Ga:Zn = 1:5)", "defect": "one H in an oxygen vacancy", "series": "Single H atoms in oxygen vacancies in amorphous Ga–Zn oxide (Ga:Zn = 1:5), from site to site", "method": "Plane-wave PAW DFT in our DFT code, at the one k-point (¼, ¼, ¼) and at the film's own fixed lattice. r²SCAN found the structures, with the middle of a smooth cutoff at 330 eV in the searches and then at 540 eV. HSE06, DD-PBE0 and HISS are single points at those structures, at 510 eV. DD-PBE0 has 1/ε∞ = 0.288 of exact exchange, by the film's calculated ε∞, and HISS is a double range-separated hybrid. An even number of electrons was relaxed without spin, and then tested for a lower magnetic state in r²SCAN, but in the hybrids only at saddles with a narrow gap. \"HSE06, relaxed\" is no single point, but has each structure converged again in HSE06. At each charge DFT relaxed starting structures about the site, and for a full shell that stayed there a learned potential proposed more. The lowest form at the site was taken, which needn't be the lowest in the cell. Where hops were searched, it then settled, step by step, into any lower minimum that it reaches with its electrons kept, either over less than 0.2 eV or, if that minimum is no hop away, by a way no higher than its lowest hop. Values are for the settled form unless they say otherwise. Only forms with the H on metal were searched, and a hydroxyl beside trapped electrons may lie lower. Further electrons count as the defect's if a metal within 4.2 Å of the H has a good share of them, so their trap may be a new bond beside it. Some starts at −1 moved metals or an O by 1 to 3 Å to make room for one, and how fast such a form arises is unknown. The learned potential followed up only the first round of those starts, and only where that gave a new or lower form. A hop moves an O or H by over 1.5 Å to another site, or changes what an H is bonded to. It keeps any trapped electrons at every minimum and saddle on its way, and in r²SCAN has a barrier back of at least 0.15 eV. Its barrier is r²SCAN's highest saddle over the start, with no zero-point energy or correction for images. Where it has several, those within 0.1 eV of that one were tested too, and some lower ones, as where its prefactor is large. Its rate adds the waiting time over any of them that lengthens the wait by a quarter or more in some method. An untested one may still be the slowest. A rate is along that one way, and counts no time in any minimum but the start. A hop's end may fall further. A single hop may be undone, so these aren't the activation energies of diffusion. Climbing-image nudged elastic bands (NEBs) ran towards the likeliest neighbouring minima. A saddle was sought at each hump, and any that converged was relaxed down both sides, until saddles, or NEBs with no hump, joined the two ends, or a few rounds had run. The lowest hops found are given, with each sort of end in turn. Rates are from harmonic transition-state theory with quantum modes and no thermal expansion, times Skodje and Truhlar's tunnelling factor for a parabolic barrier. A prefactor is one saddle's rate divided by exp(−barrier/kT), so it includes the zero-point energy, which the barrier leaves out. Every method's rate has r²SCAN's prefactor, in which any other mode within 15 cm⁻¹ of zero counts as 15. The modes are the whole cell's, at the lower cutoff. Structures and charges are r²SCAN's. In, Ga and Zn count as bonded to O within 2.65, 2.35 and 2.5 Å, and to H within 2.45, 2.2 and 2.25. A bond to O is broken or made if it passes that by 0.15 Å on both sides. Coordinates are in Å from the O, the vacant site, the H or the middle of two H.", "film's_making": "The film is modelled by 7 cubic, periodic and stoichiometric cells of 150 atoms, with no surface and no hydrogen of their own. A learned potential cooled each from a melt, at 30 K/ps from 1,900 to 700 K, at no pressure. Most compositions were cooled more slowly, but those like this one then tend to crystallise. 1 more of this film's cells was dropped for beginning to crystallise. r²SCAN relaxed the cells to zero pressure, though a cube keeps a shear stress of about 1 GPa, and aged them: it put a vacancy (neutral, and +2) or a proton at each O, or a hydride beside each metal atom, relaxed, undid that and relaxed again, and kept any form that was over 0.04 eV lower with no O–O or metal–metal bond. A wider search can still find lower ones. A sputtered or ALD film isn't made so, and its structure may differ.", "known_errors": "At 34 sites r²SCAN's search was repeated with twice the effort and another seed. Of their 50 lowest barriers, 37 stayed within 0.05 eV. The rest moved by a median of 24%, and three several-fold, mostly as the defect began in another form. At the full cutoff and with opposite finite differences, 12 hops' r²SCAN prefactors moved by 0.08 of a decade (root mean square; 20%), but the harmonic approximation itself wasn't tested. Converged again in cells eight times as large, in r²SCAN at the lower cutoff, 61 barriers moved by 0.10 eV (root mean square; 12% of their mean), and most where the defect rearranges the film widely. Nine more had saddles whose filled level lay over r²SCAN's conduction edge or within 0.3 eV of it, and at least four of those ionised. Even with their electrons kept at the defect, the nine fell by 25% on average (17% in HSE06 at those structures), and two by over 75%. At the same structures, 31 r²SCAN barriers differed in VASP by 0.05 eV (root mean square; 6%). Against the RPA at the same structures, 36 barriers of defects with H were on average 12% lower in r²SCAN, and 7 to 8% in HSE06 and DD-PBE0, while HISS's scattered by 12%. For 24 of bare vacancies, the root mean square difference was 5% in HSE06 and DD-PBE0, 10% in r²SCAN and 14% in HISS.", "lab_check": "We found no measured barrier or rate that is known to be this defect's, so these values are unchecked. Models of films' anneals and transistors' drift that were built on like calculations have missed their tests against measurements.", "cell": {"atoms": "Ga12 Zn60 O78", "side_Å": 12.34, "film's_density_g/cm³": 5.27}, "site": "cell 5, site 81 (GaZn2), an O that was chosen at random, apart from its cell's others", "charges": [{"charge": "+1", "start": {"vacant_O_site_in_the_perfect_film": {"its_metals_(and_how_many_O_each_has)": "Ga at 1.79 Å (4 O), Zn at 1.92 Å (4 O), Zn at 1.93 Å (4 O)", "Bader_charge_e": -1.31, "electron's_potential_energy_over_the_mean_at_O_eV": 0.25}, "hydrogen_is": "H on metal", "hydrogen": [{"nearest_O_Å": 2.811, "its_metals": "Ga at 1.67 Å (3 O), Zn at 1.93 Å (3 O), Zn at 2.12 Å (3 O)", "Bader_charge_e": -0.48}]}, "search": "36 relaxations at neighbouring places, 24 NEBs and 25 saddles", "hops": [{"hop": "from H on metal to a hydroxyl", "saddles_on_the_way": 1, "H_moves_Å": [2.83], "film's_change": {"furthest_move": "Zn by 0.42 Å"}, "saddle": {"its_unstable_mode_moves_most": "H", "hydrogen": [{"nearest_O_Å": 1.607, "its_metals": "Zn at 1.91 Å (3 O), Ga at 2.02 Å (3 O)", "Bader_charge_e": -0.05}], "atoms_within_3.5_Å_of_the_moving_H_xyz": "H 0.00 0.00 0.00; O 0.92 0.58 -1.18; Zn -1.68 -0.89 -0.18; Ga -0.46 0.68 1.85; O 1.36 1.12 1.91; O -2.00 0.53 -1.58; Zn 1.68 1.99 0.03; Zn -0.36 0.28 -2.72; Zn 0.11 -2.38 1.64; O -1.43 2.19 1.32; O -1.08 -2.49 -1.14; Zn -2.11 2.20 -0.60; Zn 0.84 -2.58 -1.54; O 1.34 -3.02 0.40; Zn 2.47 -0.15 -2.33; Zn 2.46 -0.48 2.38", "imaginary_wavenumber_cm⁻¹": 1223}, "end": {"hydrogen_is": "a hydroxyl", "hydrogen": [{"nearest_O_Å": 0.971, "next_O_Å": 2.63, "between_those_O_Å": 3.01, "nearest_O's_metals": "Zn at 2.09 Å (4 O), Zn at 2.14 Å (4 O), Zn at 2.15 Å (4 O)", "Bader_charge_e": 0.54}], "trapped_electrons": {"of_the_highest_filled_level": "Ga with 3 O has 13% (and gains 0.68 e), Zn with 3 O has 10% (and gains 0.36 e), Zn with 3 O has 7% (and gains 0.24 e)", "closest_of_those_metals": "Zn–Zn at 2.61 Å, against 3.08 in the perfect film"}}, "end_over_the_start_eV": {"r²SCAN": -0.4, "HSE06": -0.47, "DD-PBE0": -0.46, "HISS": -0.35, "HSE06, relaxed": -0.48}, "barrier_eV": {"r²SCAN": 1.48, "HSE06": 1.58, "DD-PBE0": 1.66, "HISS": 1.9, "HSE06, relaxed": 1.58}, "barrier's_range_across_methods": {"eV": 0.43, "percent_of_their_mean": 26}, "zero-point_change_eV": -0.1, "rates": {"100 °C": {"prefactor_THz": 360.0, "log10_of_the_rate_per_second": {"r²SCAN": -5.4, "HSE06": -6.8, "DD-PBE0": -7.8, "HISS": -11.2, "HSE06, relaxed": -6.7}, "range_in_decades": 5.8, "H's_rate_over_D's": 3.6}, "250 °C": {"prefactor_THz": 110.0, "log10_of_the_rate_per_second": {"r²SCAN": -0.2, "HSE06": -1.2, "DD-PBE0": -1.9, "HISS": -4.3, "HSE06, relaxed": -1.1}, "range_in_decades": 4.1, "H's_rate_over_D's": 2.1}, "400 °C": {"prefactor_THz": 72.0, "log10_of_the_rate_per_second": {"r²SCAN": 2.8, "HSE06": 2.0, "DD-PBE0": 1.4, "HISS": -0.4, "HSE06, relaxed": 2.1}, "range_in_decades": 3.2, "H's_rate_over_D's": 1.8}}}, {"hop": "from H on metal to a hydroxyl", "saddles_on_the_way": 1, "H_moves_Å": [2.66], "film's_change": {"furthest_move": "Zn by 0.48 Å"}, "saddle": {"its_unstable_mode_moves_most": "H", "hydrogen": [{"nearest_O_Å": 1.433, "next_O_Å": 2.68, "between_those_O_Å": 3.48, "nearest_O's_metals": "Ga at 1.88 Å (4 O), Zn at 1.99 Å (4 O), Zn at 2.05 Å (4 O)", "its_metals": "Ga at 1.97 Å (3 O)", "Bader_charge_e": 0.06}], "atoms_within_3.5_Å_of_the_moving_H_xyz": "H 0.00 0.00 0.00; O -1.04 -0.69 0.71; Ga 1.13 1.56 -0.40; Zn 1.81 -1.21 -0.81; Zn -2.29 0.63 -0.10; Ga -1.27 -1.96 -0.65; O 1.04 2.01 1.44; O -1.73 -0.72 -1.95; O 0.40 -2.62 -0.83; O 2.72 -0.46 0.71; Zn -0.20 0.01 -2.86; O -1.79 2.22 0.82; Zn -1.18 -1.10 2.71; Ga -0.60 2.25 2.24; Zn 2.28 0.75 2.28; O 0.32 3.11 -1.12", "imaginary_wavenumber_cm⁻¹": 1355}, "end": {"hydrogen_is": "a hydroxyl", "hydrogen": [{"nearest_O_Å": 0.976, "next_O_Å": 2.44, "between_those_O_Å": 3.3, "nearest_O's_metals": "Ga at 1.94 Å (4 O), Zn at 2.08 Å (4 O), Zn at 2.18 Å (4 O)", "Bader_charge_e": 0.58}], "trapped_electrons": {"of_the_highest_filled_level": "Ga with 3 O has 8% (and gains 0.66 e), Zn with 3 O has 7% (and gains 0.38 e), Zn with 3 O has 5% (and gains 0.24 e)", "closest_of_those_metals": "Zn–Zn at 2.60 Å, against 3.08 in the perfect film"}}, "end_over_the_start_eV": {"r²SCAN": 0.31, "HSE06": 0.3, "DD-PBE0": 0.34, "HISS": 0.52, "HSE06, relaxed": 0.29}, "barrier_eV": {"r²SCAN": 1.76, "HSE06": 1.83, "DD-PBE0": 1.91, "HISS": 2.2, "HSE06, relaxed": 1.83}, "barrier's_range_across_methods": {"eV": 0.43, "percent_of_their_mean": 23}, "zero-point_change_eV": -0.11, "rates": {"100 °C": {"prefactor_THz": 2800.0, "log10_of_the_rate_per_second": {"r²SCAN": -8.4, "HSE06": -9.3, "DD-PBE0": -10.4, "HISS": -14.2, "HSE06, relaxed": -9.3}, "range_in_decades": 5.9, "H's_rate_over_D's": 4.6}, "250 °C": {"prefactor_THz": 650.0, "log10_of_the_rate_per_second": {"r²SCAN": -2.2, "HSE06": -2.9, "DD-PBE0": -3.6, "HISS": -6.3, "HSE06, relaxed": -2.9}, "range_in_decades": 4.2, "H's_rate_over_D's": 2.2}, "400 °C": {"prefactor_THz": 390.0, "log10_of_the_rate_per_second": {"r²SCAN": 1.4, "HSE06": 0.9, "DD-PBE0": 0.3, "HISS": -1.8, "HSE06, relaxed": 0.9}, "range_in_decades": 3.2, "H's_rate_over_D's": 1.8}}}, {"hop": "H moves among the metals", "saddles_on_the_way": 1, "H_moves_Å": [3.83], "film's_change": {"furthest_move": "Zn by 1.21 Å", "move_over_0.5_Å": "5 Zn, 2 O and 1 Ga", "bonds_broken": "7 Zn–O", "bonds_made": "1 Ga–O and 4 Zn–O"}, "saddle": {"its_unstable_mode_moves_most": "H", "hydrogen": [{"nearest_O_Å": 2.527, "its_metals": "Zn at 1.85 Å (3 O), Zn at 1.91 Å (3 O)", "Bader_charge_e": -0.46}], "atoms_within_3.5_Å_of_the_moving_H_xyz": "H 0.00 0.00 0.00; Zn 1.17 0.32 1.40; Zn -1.00 -1.46 0.71; O 0.17 2.02 1.51; O 0.16 -2.52 -0.28; O -1.06 -0.41 2.31; Zn 0.47 2.66 -0.46; Zn 2.06 -1.82 -0.63; Ga -1.52 1.42 2.00; Zn -0.36 -1.92 -2.17; O 2.40 -1.20 1.17; O 0.20 1.90 -2.32; O 1.45 -1.34 -2.42; Zn 1.42 0.45 -2.99; O -2.28 -1.89 -1.75", "imaginary_wavenumber_cm⁻¹": 134}, "end": {"hydrogen_is": "H on metal", "hydrogen": [{"nearest_O_Å": 2.577, "its_metals": "Zn at 1.69 Å (3 O), Zn at 1.93 Å (5 O)", "Bader_charge_e": -0.45}]}, "end_over_the_start_eV": {"r²SCAN": 2.03, "HSE06": 2.19, "DD-PBE0": 2.27, "HISS": 2.51, "HSE06, relaxed": 2.19}, "barrier_eV": {"r²SCAN": 2.34, "HSE06": 2.49, "DD-PBE0": 2.57, "HISS": 2.86, "HSE06, relaxed": 2.49}, "barrier's_range_across_methods": {"eV": 0.52, "percent_of_their_mean": 20}, "zero-point_change_eV": -0.13, "rates": {"100 °C": {"prefactor_THz": 2600.0, "log10_of_the_rate_per_second": {"r²SCAN": -16.1, "HSE06": -18.2, "DD-PBE0": -19.3, "HISS": -23.2, "HSE06, relaxed": -18.2}, "range_in_decades": 7.0, "H's_rate_over_D's": 1.4}, "250 °C": {"prefactor_THz": 1400.0, "log10_of_the_rate_per_second": {"r²SCAN": -7.3, "HSE06": -8.8, "DD-PBE0": -9.6, "HISS": -12.4, "HSE06, relaxed": -8.8}, "range_in_decades": 5.0, "H's_rate_over_D's": 1.2}, "400 °C": {"prefactor_THz": 1100.0, "log10_of_the_rate_per_second": {"r²SCAN": -2.4, "HSE06": -3.6, "DD-PBE0": -4.2, "HISS": -6.3, "HSE06, relaxed": -3.6}, "range_in_decades": 3.9, "H's_rate_over_D's": 1.2}}, "notes": ["Its prefactor is unusually large, as the modes are much softer at the saddle. The harmonic rate may be too high."]}]}], "note_on_the_runs": "A run of rough relaxations has up to four, with the time of all and the steps of the longest.", "run_times": ["rough r²SCAN relaxations of a search, in our DFT code, 9 runs (150 atoms): 343 to 605 s each on 4 vCPUs (AMD EPYC, Intel Xeon).", "rough r²SCAN bands, with their saddles and descents, in our DFT code, 19 runs (150 atoms): 230 to 2,244 s each on 8 vCPUs (AMD EPYC, Intel Xeon).", "rough r²SCAN bands, with their saddles and descents, in our DFT code, 5 runs (150 atoms): 484 to 1,359 s each on 4 vCPUs (AMD EPYC).", "r²SCAN saddle search and single point, in our DFT code, 3 runs (150 atoms): 340 to 448 s each on 8 vCPUs (Intel Xeon).", "single points in HSE06, DD-PBE0, HISS, with the search for lower states, in our DFT code, 6 runs (150 atoms): 42 to 77 s each on one H100.", "HSE06 saddle search and single point, in our DFT code, 3 runs (150 atoms): 24 to 32 s each on one H100.", "r²SCAN relaxation and single point, in our DFT code, 3 runs (150 atoms): 173 to 1,473 s each on 8 vCPUs (Intel Xeon).", "HSE06 relaxation and single point, in our DFT code, 3 runs (150 atoms): 21 to 24 s each on one H100.", "the whole cell's rough r²SCAN force constants, by finite differences, in our DFT code, 4 runs (150 atoms): 136 to 150 s each on one H100."]}